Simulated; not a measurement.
{"material": "F-43m InAs(110) on F-43m SiC(110)", "family": "junctions of semiconductors and insulators", "design": {"substrate": "SiC", "film": "InAs", "fit": 1}, "method": "One abrupt interface between two stoichiometric slabs in vacuum, at 0 K, with the film strained to the substrate. Indices are on the axes of each space group's standard setting. Each crystal was relaxed beforehand in r²SCAN+rVV10 in VASP. The learned potential PET-MAD ranked its faces and endings, and with D3 chose the arrangement, and but for magnetic metals and some other magnets set the film's thinning and inner displacements and each slab's far face, which DFT holds as they are. r²SCAN+rVV10 in our DFT code (PAW, 480 eV, dipole correction) relaxed up to 6 Å on each side of the interface, and the same atoms of each slab alone, for up to three pairs of endings. The values are those of the pair with the highest work of separation less the cost of its two cuts, which is the potential's less what the bare slabs gain in DFT. Band edges are those of the unstrained bulk crystals in HSE06, plus any spin–orbit shift from r²SCAN in VASP, lined up by the atoms' potentials in each slab's middle, and followed to the interface along any field there.", "check_against_measurements": {"summary": "The valence offsets were compared with published measurements on 103 pairs, whatever face was measured, and the conduction offsets on 40, many of them derived from measured gaps. They were 0.91 and 0.93 eV off (root mean square). Half of the valence offsets were within 0.38 eV, but 19 missed by over 1 eV, and the worst by 3.9 eV. Sorted afterwards, those with a face that is said to be made neutral by a partly filled plane, or with a warning of a field, did no better than predicting no change, and those with a gap of over 6 eV were about 1.2 eV off. The work and the dipole are unchecked. About a fifth of the library was added after this comparison: most of its magnets, ordered alloys and semimetals, every crystal of over 24 atoms, and those with Pr, Nd or a noble gas.", "properties": {"valence offset": {"bar": "missed, with a mean error in a change of 0.92 eV, against a bar of 0.35 and 1.76 for predicting no change", "least_change_taken_as_resolved": "0.95 eV"}, "conduction offset": {"bar": "missed, with a mean error in a change of 0.70 eV, against a bar of 0.35 and 1.42 for predicting no change", "least_change_taken_as_resolved": "0.95 eV"}}}, "known_limit": "Our DFT code often warns that a k-mesh, which is shifted off Γ, lacks the crystal's symmetry. For 107 bulk crystals with that warning, the HSE06 gaps were within 0.1 eV of VASP's. Its effect on the slabs is untested.", "warnings": ["Nothing tests how far the two crystals would react in time, or whether this interface could be grown. Other faces, endings or oxygen contents can give very different values."], "caution": "Some of these results are doubtful; see the notes after them.", "substrate": {"formula": "SiC", "space_group": "F-43m", "lattice_lengths_A": [4.35, 4.35, 4.35], "face": "(110)", "cells_in_the_ending": 1, "outer_planes_before_relaxing": "SiC, SiC at 1.5 Å", "on_the_relaxed_bare_face": "each element's outermost atom lies at a depth of 0.0 Å for C and 0.2 Å for Si", "hse06_gap_eV": 2.22, "r2scan_rvv10_gap_without_spin_orbit_coupling_eV": 1.68, "spin_orbit_coupling_included": false, "bare_ionisation_energy_eV": 6.71, "bare_electron_affinity_eV": 4.49}, "film": {"formula": "InAs", "space_group": "F-43m", "lattice_lengths_A": [6.088, 6.088, 6.088], "face": "(110)", "cells_in_the_ending": 1, "outer_planes_before_relaxing": "InAs, InAs at 2.2 Å", "on_the_relaxed_bare_face": "each element's outermost atom lies at a depth of 0.0 Å for As and 0.7 Å for In", "note": "The lattice lengths are the unstrained crystal's, and the bare levels the strained film's.", "hse06_gap_eV": 0.29, "r2scan_rvv10_gap_without_spin_orbit_coupling_eV": 0.12, "spin_orbit_coupling_included": true, "bare_ionisation_energy_eV": 5.17, "bare_electron_affinity_eV": 4.88}, "fit": "1 cell of InAs(110) on 2 of SiC(110), with [1-10] along [001], in 26.8 Å² and 70 atoms; the film is strained by +1.1% and +1.1% in the plane and −0.7% along its normal", "values": {"valence_offset_eV": 1.07, "conduction_offset_eV": -0.86, "work_of_separation_J_per_m2": 1.59, "shortest_distance_across_A": 2.26, "interface_dipole_eV": -0.46, "alignment": "straddling (type I), with the lower conduction edge in InAs and the higher valence edge in InAs"}, "standard_errors": {}, "definitions": {"valence_offset_eV": "The film's valence edge less the substrate's.", "conduction_offset_eV": "The film's conduction edge less the substrate's.", "work_of_separation_J_per_m2": "The energy to part the interface into two relaxed slabs, with the film still strained.", "shortest_distance_across_A": "The shortest distance between an atom of the substrate and one of the film.", "interface_dipole_eV": "How far joining raises the film's levels against the substrate's, from where a common vacuum level puts them."}, "search": ["the learned potential PET-MAD, with D3's dispersion, relaxed 32 placings, and has a work of separation of 1.59 J/m² for this one", "SiC ends, before relaxing and in one cell of its face, in SiC, SiC at 1.5 Å", "InAs ends, before relaxing and in one cell of its face, in InAs, InAs at 2.2 Å"], "other_endings": [], "bonding": "shortest distance across 2.26 Å (In–C, the film's atom first); contacts within 1.17 times their covalent radii and 0.7 Å of both atoms' shortest: In–C 3.7 per nm² at 2.26 Å, As–Si 3.7 per nm² at 2.37 Å", "structure": {"cell_A": [[0.0, 4.35, 0.0], [-6.152, 0.0, 0.0], [0.0, 0.0, 53.76]], "symbols": "Si C Si C Si C Si C Si C Si C Si C Si C Si C Si C Si C Si C Si C Si C Si C Si C Si C Si C Si C Si C Si C Si C Si C Si C In As In As In As In As In As In As In As In As In As In As In As", "substrate_atoms": 48, "positions_from_the_learned_potential_A": [[-1.54, 1.95, 6.86], [-3.08, 1.13, 6.62], [-3.08, 0.0, 8.09], [-1.54, 3.29, 8.13], [-1.54, 2.17, 9.7], [-3.08, 1.08, 9.68], [-3.08, 0.0, 11.22], [-1.54, 3.27, 11.22], [-1.54, 2.18, 12.75], [-3.08, 1.09, 12.75], [-3.08, 0.0, 14.29], [-1.54, 3.26, 14.29], [-1.54, 2.18, 15.83], [-3.08, 1.09, 15.83], [-3.08, 0.0, 17.37], [-1.54, 3.26, 17.37], [-1.54, 2.18, 18.9], [-3.08, 1.09, 18.91], [-3.07, 0.0, 20.45], [-1.54, 3.26, 20.43], [-1.55, 2.18, 22.01], [-3.07, 1.1, 22.01], [-3.03, 4.3, 23.51], [-1.54, 3.29, 23.46], [-4.62, 1.95, 6.86], [-0.0, 1.13, 6.62], [-0.0, 0.0, 8.09], [-4.62, 3.29, 8.13], [-4.62, 2.17, 9.7], [-0.0, 1.08, 9.68], [-0.0, 0.0, 11.22], [-4.62, 3.27, 11.22], [-4.61, 2.18, 12.75], [0.0, 1.09, 12.75], [-6.15, 0.0, 14.29], [-4.61, 3.26, 14.29], [-4.61, 2.18, 15.83], [-6.15, 1.09, 15.83], [-6.15, 0.0, 17.37], [-4.61, 3.26, 17.37], [-4.61, 2.18, 18.91], [-6.15, 1.09, 18.9], [-0.0, 4.35, 20.4], [-4.61, 3.26, 20.45], [-4.6, 2.16, 22.0], [-6.15, 1.12, 21.96], [-0.03, 4.13, 23.2], [-4.62, 3.31, 23.49], [-4.21, 2.85, 46.41], [-2.94, 0.68, 47.14], [-1.58, 0.68, 44.85], [-0.06, 2.85, 44.74], [-4.63, 2.85, 42.6], [-3.1, 0.67, 42.66], [-1.57, 0.67, 40.5], [-0.05, 2.84, 40.5], [-4.65, 2.84, 38.36], [-3.13, 0.67, 38.36], [-1.57, 0.67, 36.23], [-0.05, 2.84, 36.23], [-4.65, 2.84, 34.09], [-3.13, 0.67, 34.09], [-1.57, 0.67, 31.95], [-0.05, 2.84, 31.95], [-4.64, 2.85, 29.84], [-3.13, 0.67, 29.83], [-1.54, 0.67, 27.73], [-0.1, 2.84, 27.73], [-4.64, 2.8, 25.71], [-3.21, 0.68, 25.74]], "relaxed_positions_A": [[-1.54, 1.95, 6.86], [-3.08, 1.13, 6.62], [-3.08, 0.0, 8.09], [-1.54, 3.29, 8.13], [-1.54, 2.17, 9.7], [-3.08, 1.08, 9.68], [-3.08, 0.0, 11.22], [-1.54, 3.27, 11.22], [-1.54, 2.18, 12.75], [-3.08, 1.09, 12.75], [-3.08, 0.0, 14.29], [-1.54, 3.26, 14.29], [-1.54, 2.18, 15.83], [-3.08, 1.09, 15.83], [-3.08, 0.0, 17.37], [-1.54, 3.26, 17.37], [-1.54, 2.18, 18.91], [-3.08, 1.09, 18.91], [-3.07, 0.0, 20.46], [-1.54, 3.26, 20.44], [-1.54, 2.18, 22.02], [-3.07, 1.1, 22.02], [-3.02, 4.29, 23.51], [-1.52, 3.27, 23.51], [-4.62, 1.95, 6.86], [-0.0, 1.13, 6.62], [-0.0, 0.0, 8.09], [-4.62, 3.29, 8.13], [-4.62, 2.17, 9.7], [-0.0, 1.08, 9.68], [-0.0, 0.0, 11.22], [-4.62, 3.27, 11.22], [-4.61, 2.18, 12.75], [0.0, 1.09, 12.75], [-6.15, 0.0, 14.29], [-4.61, 3.26, 14.29], [-4.61, 2.18, 15.83], [-6.15, 1.09, 15.83], [-6.15, 0.0, 17.37], [-4.61, 3.26, 17.37], [-4.61, 2.18, 18.91], [-6.15, 1.09, 18.9], [-0.0, 4.34, 20.42], [-4.61, 3.26, 20.45], [-4.6, 2.17, 22.01], [-6.15, 1.11, 21.97], [-0.03, 4.15, 23.24], [-4.62, 3.31, 23.5], [-4.22, 2.84, 46.44], [-2.94, 0.67, 47.17], [-1.59, 0.67, 44.89], [-0.07, 2.84, 44.78], [-4.64, 2.84, 42.63], [-3.1, 0.66, 42.69], [-1.58, 0.66, 40.53], [-0.06, 2.83, 40.53], [-4.66, 2.83, 38.4], [-3.14, 0.66, 38.4], [-1.58, 0.66, 36.26], [-0.06, 2.83, 36.26], [-4.66, 2.83, 34.12], [-3.14, 0.66, 34.12], [-1.58, 0.66, 31.99], [-0.06, 2.83, 31.99], [-4.65, 2.83, 29.86], [-3.14, 0.66, 29.86], [-1.54, 0.65, 27.76], [-0.09, 2.83, 27.75], [-4.65, 2.76, 25.69], [-3.21, 0.63, 25.77]], "largest_force_eV_per_A": 0.02}, "notes_on_the_results": {"warnings": ["r²SCAN all but closes InAs's gap, so its edges are less sure."]}, "run_times": ["structure search with the learned potential PET-MAD and D3 (70 atoms): 199 s on 16 vCPUs (AMD EPYC).", "r²SCAN+rVV10 potentials and edges of a bulk crystal in our DFT code, 2 runs (2 atoms): 4 to 6 s each on 16 vCPUs (AMD EPYC, Intel Xeon).", "HSE06 band edges of a bulk crystal in our DFT code, 2 runs (2 atoms): 6 to 8 s each on 16 vCPUs (AMD EPYC, Intel Xeon).", "r²SCAN+rVV10 relaxation of a slab in our DFT code, 3 runs (22 to 70 atoms): 37 to 212 s each on 16 vCPUs (Intel Xeon).", "r²SCAN+rVV10 single point of a slab in our DFT code, 3 runs (22 to 70 atoms): 25 to 56 s each on 16 vCPUs (AMD EPYC)."]}